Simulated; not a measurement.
{"series": "Pairs of a vacancy of O with a defect on a site of Mg in rock-salt MgO, at the charge 0", "what_changes": "the partner", "about": "These values are gathered from the members' own records, and the series may have further members that aren't given here. A pair of members is compared in the methods that have both. The methods disagree on it if two put it in opposite orders, each by more than any stated margin, and it's otherwise too close to tell if one is within that margin. Signs are counted likewise. A percentage is null where the mean size is within the margin. Agreement between methods doesn't show that they're right.", "quantities": [{"quantity": "the relaxation volume, in Å³", "methods_and_checks": ["Plane-wave PAW DFT, from supercells' stresses, with each method on its own lattice. Against measurements, and as a share of their mean size, HSE06 missed the volumes of 12 dopants in Si, Ge, GaAs and diamond by 20% on average, the pressure shifts of 16 levels in Si, Ge, GaAs and InP by 19%, and the traceless dipoles of 6 defects in Si and diamond by 26%, with every clear sign right. Most of those levels' shifts are largely the band's own. No other host was checked, and so no oxide or nitride."], "members": [{"member": "Ga on a site of Mg", "HSE06": 7.1, "DD-r²SCAN": 6.4, "r²SCAN": 6.9}, {"member": "Li on a site of Mg", "HSE06": 0.9, "DD-r²SCAN": 0.8, "r²SCAN": 0.9}, {"member": "Na on a site of Mg", "HSE06": 6.2, "DD-r²SCAN": 5.8, "r²SCAN": 6.0}, {"member": "Sc on a site of Mg", "HSE06": 7.7, "DD-r²SCAN": 7.7, "r²SCAN": 7.7}, {"member": "Ti on a site of Mg", "HSE06": 4.4, "DD-r²SCAN": 4.7, "r²SCAN": 4.4}, {"member": "a vacancy of Mg", "HSE06": 4.0, "DD-r²SCAN": 3.8, "r²SCAN": 3.8}], "agreement": {"margin": 0.7, "all methods": {"on_each_member's_sign": {"agree": 6, "disagree": 0}, "on_each_pair's_order": {"agree": 12, "disagree": 0, "too_close_to_tell": 3}}, "DD-r²SCAN against HSE06": {"on_each_member's_sign": {"agree": 6, "disagree": 0}, "on_each_pair's_order": {"agree": 12, "disagree": 0, "too_close_to_tell": 3}, "mean_difference": -0.183, "mean_absolute_difference_as_percent_of_the_mean_size": 5.6, "mean_absolute_difference_in_changes_between_members_as_percent_of_their_mean_size": 14.0}, "r²SCAN against HSE06": {"on_each_member's_sign": {"agree": 6, "disagree": 0}, "on_each_pair's_order": {"agree": 13, "disagree": 0, "too_close_to_tell": 2}, "mean_difference": -0.1, "mean_absolute_difference_as_percent_of_the_mean_size": 2.0, "mean_absolute_difference_in_changes_between_members_as_percent_of_their_mean_size": 4.0}}}]}